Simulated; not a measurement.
{"formula": "Zr4TiTe8", "space_group": "C2/m", "property": "Bader charges", "method": {"name": "r²SCAN+rVV10, with Bader's analysis of the density", "program": "our DFT code", "known_error": "In our tests on over 100 crystals, our DFT code's and VASP's mean charges of an element differed by 0.01 e in the median, and by about 0.3 e at most, in perchlorates, where our DFT code's match a calculation with all the electrons."}, "notes": ["Sites are numbered by element in the order of the structure's list, and are given only where an element's atoms differ by 0.05 e or more.", "A Bader charge is not an oxidation state: in a salt it's usually smaller, and in an alloy it also counts how the atoms share the space.", "Our own script averages the atoms' charges, and gives any maximum of the density on a bond between two like atoms of a non-metal or metalloid to those atoms.", "Electrons between the atoms, as in an electride, count as an atom's unless the density has a maximum there.", "The values leave out spin–orbit coupling.", "The remaining notes are on the crystal's structure and ground state.", "r²SCAN+rVV10 can give a metal moments that are too large, or that the real one lacks, and can choose the wrong order."], "structure": {"cell": {"a": 13.293, "b": 7.99, "c": 9.576, "beta": 133.78}, "sites": [["Zr", "4g", 0, 0.2623, 0], ["Zr", "4i", 0.2511, 0, 0.5099], ["Ti", "2c", 0, 0, 0.5], ["Te", "4i", 0.0487, 0, 0.8366], ["Te", "4i", 0.4485, 0, 0.1686], ["Te", "8j", 0.2, 0.2558, 0.6701]], "relaxed_in": "r²SCAN+rVV10", "starting_structure": "a guess, made by putting other elements into another crystal's structure, and relaxing or resizing it with learned potentials"}, "values": {"mean_charges_e": {"Zr": 1.66, "Ti": 1.3, "Te": -0.99}, "charges_of_unlike_sites_e": {"Zr1": 1.68, "Zr2": 1.63, "Te1": -1.01, "Te2": -0.92, "Te3": -1.01}, "mean_basin_volumes_Å3": {"Zr": 15.4, "Ti": 12.0, "Te": 36.7}}, "ground_state": {"method": "r²SCAN+rVV10", "program": "our DFT code", "energy_above_hull_meV_per_atom": 0, "magnetic_order": "antiferromagnetic"}, "run_times": {"this_property": ["Our DFT code, r²SCAN+rVV10 single point with Bader charges, 2 runs (26 atoms, 128 k-points, spin-polarised): 3.7 to 4.3 min each on 16 vCPUs (AMD EPYC)."]}}